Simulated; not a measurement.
{"formula": "TaVAl", "space_group": "Amm2", "property": "Bader charges", "method": {"name": "r²SCAN, with Bader's analysis of the density", "program": "our DFT code", "known_error": "In our tests on over 100 crystals, our DFT code's and VASP's mean charges of an element differed by 0.01 e in the median, and by about 0.3 e at most, in perchlorates, where our DFT code's match a calculation with all the electrons."}, "notes": ["Sites are numbered by element in the order of the structure's list, and are given only where an element's atoms differ by 0.05 e or more.", "A Bader charge is not an oxidation state: in a salt it's usually smaller, and in an alloy it also counts how the atoms share the space.", "Our own script averages the atoms' charges, and gives any maximum of the density on a bond between two like atoms of a non-metal or metalloid to those atoms.", "Electrons between the atoms, as in an electride, count as an atom's unless the density has a maximum there.", "The values leave out spin–orbit coupling."], "caution": "Some of these results are doubtful; see the notes after them.", "structure": {"cell": {"a": 8.363, "b": 5.039, "c": 8.748}, "sites": [["Ta", "4c", 0.1875, 0, 0], ["Ta", "4c", 0.3096, 0, 0.332], ["V", "2a", 0, 0, 0.4942], ["V", "2b", 0.5, 0, 0.8378], ["V", "4d", 0, 0.2375, 0.2573], ["Al", "4c", 0.2461, 0, 0.6707], ["Al", "4e", 0.5, 0.2447, 0.0828]], "relaxed_in": "r²SCAN", "starting_structure": "a guess, made by putting other elements into another crystal's structure, and relaxing or resizing it with learned potentials"}, "values": {"mean_charges_e": {"Ta": 0.25, "V": -0.01, "Al": null}, "charges_of_unlike_sites_e": {"V1": 0.02, "V2": -0.07, "V3": 0.01}, "mean_basin_volumes_Å3": {"Ta": 18.5, "V": 13.4, "Al": 13.7}, "electrons_outside_the_atoms_per_formula_unit": null}, "ground_state": {"method": "r²SCAN", "program": "our DFT code", "energy_above_hull_meV_per_atom": 61, "magnetic_order": "antiferromagnetic"}, "notes_on_the_results": {"notes": ["The density has maxima away from the nuclei, whose 0.14 electrons per formula unit belong to no atom.", "Some are so faint that a small change of the density could remove them. Al has −0.10 e with them and about −0.24 without, so its charge is not settled.", "The remaining notes are on the crystal's structure and ground state.", "Only some starts reach its moments, and DFT often gives such a metal moments that the real one lacks, so this one's may not be real."]}, "run_times": {"this_property": ["Our DFT code, r²SCAN single point with Bader charges (24 atoms, 240 k-points, spin-polarised): 1.7 min on 16 vCPUs (AMD EPYC)."]}}